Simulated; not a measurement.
{"film": "amorphous Ga₂O₃", "defect": "one added F", "series": "Added F atoms in amorphous Ga₂O₃, from site to site", "method": "Plane-wave PAW DFT in our DFT code, at the one k-point (¼, ¼, ¼) and at the film's own fixed lattice. r²SCAN found the structures, with the middle of a smooth cutoff at 330 eV in the searches and then at 540 eV. HSE06, DD-PBE0 and HISS are single points at those structures, at 510 eV. DD-PBE0 has 1/ε∞ = 0.307 of exact exchange, by the film's calculated ε∞, and HISS is a double range-separated hybrid. An even number of electrons was relaxed without spin, and then tested for a lower magnetic state in r²SCAN, but not in the hybrids. \"HSE06, relaxed\" is no single point, but has each structure converged again in HSE06. At each charge DFT relaxed starting structures about the site. Where a first round of those gave a form of the wanted sort, with an even number of electrons, a learned potential proposed more. The lowest form of that sort was taken, which needn't be the lowest in the cell. Where hops were searched, it then settled, step by step, into any lower minimum that it reaches with its charge kept, either over less than 0.2 eV or, if that minimum is no hop away, by a way no higher than its lowest hop. The film wasn't annealed about it. Only the ion F⁻ was searched, between the film's atoms or in the place of an O that it pushes out. The first starts lay within about 3.5 Å of the chosen O, and were followed wherever they relaxed to. A hop moves the defect by over 1.5 Å, or changes which anions are bonded to each other. It keeps its charge all the way, and in r²SCAN has a barrier back of at least 0.15 eV. Ways on which the charge leaves for a band weren't aimed at, and don't count. A move of under 2.5 Å counts only if the ion both loses a metal and gains one. Changing places with an O was hardly searched. A hop may only cross the void that it's in, and leaving that can take several times as much, so the lowest doesn't show how mobile it is. A hop's barrier is r²SCAN's highest saddle over the start, with no zero-point energy or correction for images. Where it has several, those within 0.1 eV of that one were tested too, and some lower ones, as where its prefactor is large. Its rate adds the waiting time over any of them that lengthens the wait by a quarter or more in some method. An untested one may still be the slowest. A rate is along that one way, and counts no time in any minimum but the start. A hop's end may fall further. A single hop may be undone, so these aren't the activation energies of diffusion. Climbing-image nudged elastic bands (NEBs) ran towards the likeliest neighbouring minima. A saddle was sought at each hump, and any that converged was relaxed down both sides, until saddles, or NEBs with no hump, joined the two ends, or a few rounds had run. The lowest hops found are given, with each sort of end in turn. Rates are from harmonic transition-state theory with quantum modes and no thermal expansion, times Skodje and Truhlar's tunnelling factor for a parabolic barrier. A prefactor is one saddle's rate divided by exp(−barrier/kT), so it includes the zero-point energy, which the barrier leaves out. Every method's rate has r²SCAN's prefactor, in which any other mode within 15 cm⁻¹ of zero counts as 15. The modes are the whole cell's, at the lower cutoff. Structures and charges are r²SCAN's. A way that was still unjoined after a few rounds of NEBs was dropped, unless those put it under every joined hop, in which case more were run. In, Ga and Zn count as bonded to O, F or N within 2.65, 2.35 and 2.5 Å, and to Cl within 0.35 more. Two anions are bonded within 2.1 Å, or 2.3 with Cl. A metal's count of O leaves out an added O₂. Its bond to O is broken or made if it passes that length by 0.15 Å on both sides.", "film's_making": "The film is modelled by 8 cubic, periodic and stoichiometric cells of 180 atoms, with no surface and no hydrogen of their own. A learned potential cooled each from a melt, at 10 K/ps from 1,900 to 700 K, at no pressure. r²SCAN relaxed the cells to zero pressure, though a cube keeps a shear stress of about 1 GPa, and aged them: it put a vacancy (neutral, and +2) or a proton at each O, or a hydride beside each metal atom, relaxed, undid that and relaxed again, and kept any form that was over 0.04 eV lower with no O–O or metal–metal bond. A wider search can still find lower ones. A sputtered or ALD film isn't made so, and its structure may differ.", "known_errors": "At 14 sites of seven such defects in two compositions, r²SCAN's search was repeated with about twice the starts and paths. Two, of F and Cl in an O's place, found lower starts and hadn't ended. Of the others' 14 lowest barriers, eight stayed within 0.05 eV, and six fell, by 3 to 23%, so a lower hop is often missed. Converged again in cells four times as large, in r²SCAN at the lower cutoff, 13 barriers moved by 0.06 eV (root mean square; 4% of their mean), and one of them by about 20%. Another, which moves 26 atoms, didn't converge there. At the same structures, 94 r²SCAN barriers, none of them O₂'s, differed in VASP by 0.05 eV (root mean square; 4% of their mean), and the oxide ion's by 9%. Against the RPA at the same structures, 131 barriers of F, Cl, N₂ and the oxide ion differed by 8% in r²SCAN, 4% in HSE06, 5% in DD-PBE0 and 14% in HISS (root mean squares, over their mean of 1.3 eV). These defects' prefactors weren't tested, and nor was the harmonic approximation.", "lab_check": "We know of no measured barrier or rate that is surely this defect's, so these values are unchecked.", "cell": {"atoms": "Ga72 O108", "side_Å": 12.87, "film's_density_g/cm³": 5.26}, "site": "cell 5, site 136, an O that was chosen at random, apart from its cell's others", "charges": [{"charge": "−1", "start": {"it_is": "a fluoride ion", "its_anions": [{"atom": "F", "its_metals_(and_how_many_O_each_has)": "Ga at 1.89 Å (3 O), Ga at 1.97 Å (3 O)", "Bader_charge_e": -0.79}]}, "search": "63 relaxations at neighbouring places, 45 NEBs and 41 saddles, some of which may be the same", "hops": [{"hop": "F moves to another place", "its_move_Å": 4.83, "its_metals": {"kept": "none", "lost": "Ga2", "gained": "Ga2"}, "saddles_on_the_way": 3, "film's_change": {"furthest_move": "F by 4.83 Å", "move_over_0.5_Å": "1 F and 5 O", "bonds_broken": "5 Ga–O", "bonds_made": "4 Ga–O"}, "saddle": {"its_unstable_mode_moves_most": "F", "its_anions": [{"atom": "F", "its_metals_(and_how_many_O_each_has)": "Ga at 1.88 Å (4 O)", "Bader_charge_e": -0.8}], "atoms_within_3.5_Å_of_the_moving_F_xyz": "F 0.00 0.00 0.00; Ga 1.11 -0.02 -1.52; O -0.17 1.24 -2.06; Ga -1.78 0.29 -1.76; O 0.37 -0.87 2.37; O 1.04 -1.88 -1.48; O -2.61 -1.06 -0.71; O 2.75 0.51 -0.78; O -2.71 1.33 -0.40; Ga -3.07 -0.07 0.83; Ga 1.58 0.34 2.85; O -2.26 0.53 2.36; O 1.29 3.10 0.01; Ga 2.72 1.98 0.33; O -1.02 -1.06 -3.09", "imaginary_wavenumber_cm⁻¹": 114}, "end": {"it_is": "a fluoride ion", "its_anions": [{"atom": "F", "its_metals_(and_how_many_O_each_has)": "Ga at 1.93 Å (4 O), Ga at 2.00 Å (5 O)", "Bader_charge_e": -0.77}]}, "end_over_the_start_eV": {"r²SCAN": 1.02, "HSE06": 1.15, "DD-PBE0": 1.22, "HISS": 1.34, "HSE06, relaxed": 1.14}, "barrier_eV": {"r²SCAN": 1.68, "HSE06": 1.65, "DD-PBE0": 1.62, "HISS": 1.54, "HSE06, relaxed": 1.66}, "barrier's_range_across_methods": {"eV": 0.14, "percent_of_their_mean": 9}, "zero-point_change_eV": 0.01, "rates": {"100 °C": {"prefactor_THz": 58.0, "log10_of_the_rate_per_second": {"r²SCAN": -8.9, "HSE06": -8.5, "DD-PBE0": -8.0, "HISS": -7.0, "HSE06, relaxed": -8.6}, "range_in_decades": 1.9}, "250 °C": {"prefactor_THz": 71.0, "log10_of_the_rate_per_second": {"r²SCAN": -2.3, "HSE06": -2.0, "DD-PBE0": -1.7, "HISS": -1.0, "HSE06, relaxed": -2.1}, "range_in_decades": 1.4}, "400 °C": {"prefactor_THz": 78.0, "log10_of_the_rate_per_second": {"r²SCAN": 1.3, "HSE06": 1.5, "DD-PBE0": 1.8, "HISS": 2.4, "HSE06, relaxed": 1.5}, "range_in_decades": 1.1}}}, {"hop": "F moves to another place", "its_move_Å": 3.92, "its_metals": {"kept": "Ga", "lost": "Ga", "gained": "Ga"}, "saddles_on_the_way": 4, "film's_change": {"furthest_move": "F by 3.92 Å", "move_over_0.5_Å": "1 F, 7 O and 4 Ga", "bonds_broken": "6 Ga–O", "bonds_made": "6 Ga–O"}, "saddle": {"its_unstable_mode_moves_most": "F", "its_anions": [{"atom": "F", "its_metals_(and_how_many_O_each_has)": "Ga at 1.80 Å (4 O)", "Bader_charge_e": -0.77}], "atoms_within_3.5_Å_of_the_moving_F_xyz": "F 0.00 0.00 0.00; Ga 0.25 -1.63 0.70; O 2.07 -0.88 1.00; O -2.13 0.76 -1.14; O -1.62 -1.94 0.33; O 0.88 0.83 -2.27; Ga -0.92 0.50 -2.46; Ga -2.69 -1.02 -0.95; O -1.55 -1.29 -2.45; Ga -2.32 2.34 -0.32; O 0.17 -2.26 2.48; Ga 3.39 -0.65 -0.23", "imaginary_wavenumber_cm⁻¹": 71}, "end": {"it_is": "a fluoride ion", "its_anions": [{"atom": "F", "its_metals_(and_how_many_O_each_has)": "Ga at 1.96 Å (4 O), Ga at 2.01 Å (4 O)", "Bader_charge_e": -0.78}]}, "end_over_the_start_eV": {"r²SCAN": 1.27, "HSE06": 1.25, "DD-PBE0": 1.24, "HISS": 1.22, "HSE06, relaxed": 1.26}, "barrier_eV": {"r²SCAN": 1.72, "HSE06": 1.71, "DD-PBE0": 1.72, "HISS": 1.71, "HSE06, relaxed": 1.71}, "barrier's_range_across_methods": {"eV": 0.02, "percent_of_their_mean": 1}, "zero-point_change_eV": -0.01, "rates": {"100 °C": {"prefactor_THz": 20.0, "log10_of_the_rate_per_second": {"r²SCAN": -10.0, "HSE06": -9.8, "DD-PBE0": -9.9, "HISS": -9.8, "HSE06, relaxed": -9.8}, "range_in_decades": 0.2}, "250 °C": {"prefactor_THz": 21.0, "log10_of_the_rate_per_second": {"r²SCAN": -3.3, "HSE06": -3.2, "DD-PBE0": -3.2, "HISS": -3.1, "HSE06, relaxed": -3.2}, "range_in_decades": 0.2}, "400 °C": {"prefactor_THz": 21.0, "log10_of_the_rate_per_second": {"r²SCAN": 0.4, "HSE06": 0.5, "DD-PBE0": 0.5, "HISS": 0.5, "HSE06, relaxed": 0.5}, "range_in_decades": 0.1}}}], "barriers_of_the_other_hops_that_were_found,_in_r²SCAN_at_the_lower_cutoff_eV": [2.35, 2.38, 2.51], "notes": ["While its hops were searched, it settled 0.28 eV under the first search's lowest form, in r²SCAN, and they start from there."]}], "note_on_the_runs": "A run of rough relaxations has up to four, with the time of all and the steps of the longest.", "run_times": ["rough r²SCAN relaxations of a search, in our DFT code, 18 runs (181 atoms): 176 to 2,429 s each on 4 vCPUs (AMD EPYC, Intel Xeon).", "rough r²SCAN bands, with their saddles and descents, in our DFT code, 45 runs (181 atoms): 507 to 6,799 s each on 4 vCPUs (AMD EPYC, Intel Xeon).", "r²SCAN saddle search and single point, in our DFT code, 2 runs (181 atoms): 210 to 620 s each on 8 vCPUs (AMD EPYC, Intel Xeon).", "single points in HSE06, DD-PBE0, HISS, with the search for lower states, in our DFT code, 4 runs (181 atoms): 37 to 73 s each on one H100.", "HSE06 saddle search and single point, in our DFT code, 2 runs (181 atoms): 28 s each on one H100.", "r²SCAN relaxation and single point, in our DFT code, 2 runs (181 atoms): 171 to 183 s each on 8 vCPUs (AMD EPYC).", "HSE06 relaxation and single point, in our DFT code, 2 runs (181 atoms): 21 to 27 s each on one H100.", "the whole cell's rough r²SCAN force constants, by finite differences, in our DFT code, 3 runs (181 atoms): 234 to 258 s each on one H100."]}